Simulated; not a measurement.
{"formula": "Cd(NH3)2F2", "space_group": "C2/m", "property": "effective masses", "method": {"name": "r²SCAN+rVV10 without spin–orbit coupling or phonons, as the bare bands' conductivity masses, averaged over each edge's carriers at 300 K", "program": "The DFT code and BoltzTraP2 26.3.1", "known_error": "In our tests against HSE06 with spin–orbit coupling, r²SCAN's mean masses were 8% off for the electrons of 12 semiconductors and 13% off for the holes of nine, which were mostly too light."}, "notes": ["A carrier's mass is the harmonic mean over directions.", "The distance to the next band is the least at one k-point, among the states within 0.1 eV of the edge.", "Coordinates of k are in the reciprocal axes of the conventional cell.", "The remaining notes are on the crystal's structure and ground state.", "The gap in r²SCAN+rVV10 is typically 20 to 30% too narrow, by our tests."], "values": {"electron_mass_mₑ": 0.47, "electron_masses_by_direction_mₑ": {"at 4° from the normal to the bc plane": 0.37, "at 4° from c": 0.52, "along b": 0.55}, "electron_density_of_states_mass_mₑ": 0.47, "effective_density_of_conduction_states_at_300_K_per_cm3": 8e+18, "conduction_bottom_at": "Γ", "distance_to_the_next_conduction_band_eV": 3.41, "hole_mass_mₑ": 1.8, "hole_masses_by_direction_mₑ": {"at 3° from [101]": 0.93, "at 21° from c": 3.3, "along b": 3.7}, "hole_density_of_states_mass_mₑ": 3.5, "effective_density_of_valence_states_at_300_K_per_cm3": 1.6e+20, "valence_top_at": "near k = (0.64, 0.01, −0.4)", "distance_to_the_next_valence_band_eV": 1.22}, "structure": {"cell": {"a": 7.749, "b": 6.972, "c": 3.497, "beta": 97.49}, "sites": [["Cd", "2a", 0, 0, 0], ["N", "4i", 0.2926, 0, 0.0618], ["H", "4i", 0.3333, 0, 0.7976], ["H", "8j", 0.1505, 0.3828, 0.7956], ["F", "4h", 0, 0.2174, 0.5]], "relaxed_in": "r²SCAN+rVV10", "starting_structure": "a guess, made by putting other elements into another crystal's structure, and relaxing or resizing it with learned potentials"}, "ground_state": {"method": "r²SCAN+rVV10", "program": "dft", "energy_above_hull_meV_per_atom": 0, "magnetic_order": "none"}, "run_times": {"this_property": ["r²SCAN+rVV10 single point with band energies, 5 runs (11 atoms, 120 k-points): from 5 s (bands at 259 k-points) to 9 s (bands at 320 k-points) on 16 vCPUs (Intel Xeon), summing to 33 s.", "r²SCAN+rVV10 single point with band energies (11 atoms, 120 k-points, bands at 1 k-point): 8 s on 4 vCPUs (Intel Xeon).", "BoltzTraP2, band interpolation and Boltzmann transport (11 atoms, 2 bands, 680 irreducible k-points): 10 s on 4 vCPUs (AMD EPYC).", "Together these used 10 vCPU-minutes."]}}